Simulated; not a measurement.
{"formula": "PmCmV2O8", "space_group": "I-4m2", "property": "effective masses", "method": {"name": "r²SCAN without spin–orbit coupling or phonons, as the bare bands' conductivity masses, averaged over each edge's carriers at 300 K", "program": "Our DFT code and BoltzTraP2 26.3.1"}, "notes": ["A carrier's mass is the harmonic mean over directions.", "The distance to the next band is the least at one k-point, among the states within 0.1 eV of the edge.", "A density-of-states mass is that of one band with both spins which would hold as many carriers.", "Real 4f levels, which are left out, can lie within the gap, and then take the place of a band edge.", "The moments are held in their order, which a real crystal may have lost at 300 K. Another order, even of nearly the same energy, can halve or double a heavy mass.", "In reality an actinide's 5f bands are much changed by spin–orbit coupling and by correlation, which are left out, so the figures for any edge that is made of them are only a rough guide.", "The remaining notes are on the crystal's structure and ground state.", "Nearly all the compounds of Cm from which the hull is built are copies of like elements' compounds, so a missing competing phase is likelier than usual.", "Pm is calculated as trivalent, with its 4f electrons held in the core, so their moment and levels are left out. Its PAW file is pslibrary's, regenerated with an added f projector that was set by agreement with VASP.", "The gap in r²SCAN is usually too narrow, but the 4f levels that are left out, above all Pr's and Tb's, can really lie inside a wide gap, and make the real one narrower still.", "With spin–orbit coupling a gap in r²SCAN is usually too narrow, so it needn't be nearer the real one than the gap without.", "The ground state's values with spin–orbit coupling are our DFT code's without it, plus the changes that VASP finds in r²SCAN, since our DFT code can't add it with our PAW files that hold 4f electrons in the core.", "r²SCAN can choose the wrong magnetic order, or give one to a crystal that really has none."], "caution": "Some of these results are doubtful; see the notes after them.", "values": {"electron_mass_mₑ": 1.1, "electron_masses_by_direction_mₑ": {"in the ab plane": 1.2, "along c": 0.92}, "electron_density_of_states_mass_mₑ": 0.69, "effective_density_of_conduction_states_at_300_K_per_cm3": 1.4e+19, "conduction_bottom_at": "Γ", "distance_to_the_next_conduction_band_of_its_spin_eV": 0.63, "distance_to_the_conduction_bottom_of_the_other_spin_eV": 0.1, "hole_mass_mₑ": 11, "hole_masses_by_direction_mₑ": {"in the ab plane": 23, "along c": 5.1}, "hole_density_of_states_mass_mₑ": 9.0, "effective_density_of_valence_states_at_300_K_per_cm3": 6.8e+20, "valence_top_at": "Γ", "distance_to_the_next_valence_band_of_its_spin_eV": 0.0, "distance_to_the_valence_top_of_the_other_spin_eV": 0.77}, "structure": {"cell": {"a": 7.307, "c": 6.408}, "sites": [["Pm", "2a", 0, 0, 0], ["Cm", "2c", 0, 0.5, 0.25], ["V", "2b", 0, 0, 0.5], ["V", "2d", 0, 0.5, 0.75], ["O", "8i", 0.1806, 0, 0.6697], ["O", "8i", 0.3193, 0, 0.0807]], "relaxed_in": "r²SCAN", "starting_structure": "a guess, made by putting other elements into another crystal's structure, with its cell estimated from like compounds, by learned potentials and a fit to DFT's volumes"}, "ground_state": {"method": "r²SCAN", "program": "our DFT code", "energy_above_hull_meV_per_atom": 0, "magnetic_order_without_4f_moments": "ferromagnetic", "kind_of_order_is_decided_in_this_method": false}, "notes_on_the_results": {"notes": ["Two bands of one spin meet at the valence top, to within 5 meV.", "The remaining notes are on the crystal's structure and ground state.", "The magnetic order is undecided, since the lowest states are too close to rank with confidence.", "The gap depends on the order: in r²SCAN and on the same k-points, another state, with opposed spins and no net moment, has a gap that is 0.13 eV wider.", "The ground state's band edges weren't searched for again with spin–orbit coupling, so its gap with that may be too wide."], "on_the_method": {"known_error": "We have no test on magnets or on bands as narrow as its holes', whose masses depend strongly on the functional, and whose real carriers often hop as small polarons."}}, "run_times": {"this_property": ["Our DFT code, r²SCAN single point with band energies, 5 runs (12 atoms, 256 k-points, spin-polarised): from 29 s (bands at 40 k-points) to 1.7 min (bands at 320 k-points) on 16 vCPUs, summing to 5.2 min.", "BoltzTraP2, band interpolation and Boltzmann transport (12 atoms, 9 bands, 148 irreducible k-points): 6 s on 4 vCPUs (Intel Xeon).", "Together these used 83 vCPU-minutes."]}}